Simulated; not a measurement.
{"series": "added HCl, on bare monoclinic ZrO₂(-111)", "what_changes": "the coverage", "about": "These values are gathered from the members' own records, and the series may have further members that aren't given here. A pair of members is compared in the methods that have both. The methods disagree on it if two put it in opposite orders, each by more than any stated margin, and it's otherwise too close to tell if one is within that margin. Signs are counted likewise. A percentage is null where the mean size is within the margin. Agreement between methods doesn't show that they're right.", "quantities": [{"quantity": "the mean energy of HCl(g) → HCl(surface, split or whole), in eV", "methods_and_checks": ["r²SCAN+rVV10, on the lowest structures that a search on learned potentials and DFT's relaxations found. A mean or a change counts from the starting surface. RPBE, rev-vdW-DF2 and HSE06 are single points on the r²SCAN+rVV10 structures and lattice, and of those only rev-vdW-DF2 has dispersion. The cell keeps the untreated lattice, so a modified layer can be strained. Energies have no zero-point, thermal or spin–orbit terms, and none is a barrier. These values haven't been checked against measurements."], "members": [{"member": "0.8 per nm², or 1/3 for each (1×1) cell of the unreconstructed face", "note": "The added atoms lie on the surface, and break none of its back bonds. Still whole: 0 of the 1 HCl.", "r²SCAN+rVV10": -2.16, "RPBE": -1.17, "rev-vdW-DF2": -1.88, "HSE06": -1.78}, {"member": "1.5 per nm², or 2/3 for each (1×1) cell of the unreconstructed face", "note": "The added atoms lie on the surface, and break none of its back bonds. Still whole: 0 of the 2 HCl.", "r²SCAN+rVV10": -2.16, "RPBE": -1.17, "rev-vdW-DF2": -1.88, "HSE06": -1.78}, {"member": "3.0 per nm², or 4/3 for each (1×1) cell of the unreconstructed face", "note": "Back bonds broken in the cell: 2. Added atoms that lie beneath a neighbour, other than H on N, O or a halogen: 0. Still whole: 0 of the 4 HCl. New bonds among the surface's own atoms: 1 Zr–O. Formed, and still on the surface: 1 H₂O (1 bonded to an atom of the surface).", "r²SCAN+rVV10": -1.98, "RPBE": -1.06, "rev-vdW-DF2": -1.73, "HSE06": -1.63}, {"member": "5.3 per nm², or 7/3 for each (1×1) cell of the unreconstructed face", "note": "Back bonds broken in the cell: 6. Added atoms that lie beneath a neighbour, other than H on N, O or a halogen: 0. Still whole: 0 of the 7 HCl. New bonds among the surface's own atoms: 3 Zr–O. Formed, and still on the surface: 3 H₂O (3 bonded to an atom of the surface).", "r²SCAN+rVV10": -1.72, "RPBE": -0.88, "rev-vdW-DF2": -1.5, "HSE06": -1.4}, {"member": "6.8 per nm², or 3 for each (1×1) cell of the unreconstructed face", "note": "Back bonds broken in the cell: 6. Added atoms that lie beneath a neighbour, other than H on N, O or a halogen: 0. Still whole: 0 of the 9 HCl. New bonds among the surface's own atoms: 3 Zr–O. Formed, and still on the surface: 3 H₂O (3 bonded to an atom of the surface).", "r²SCAN+rVV10": -1.51, "RPBE": -0.66, "rev-vdW-DF2": -1.3, "HSE06": -1.21}, {"member": "10.5 per nm², or 14/3 for each (1×1) cell of the unreconstructed face", "note": "Back bonds broken in the cell: 11. Added atoms that lie beneath a neighbour, other than H on N, O or a halogen: 2. Atoms other than H, N, O, S and halogens that lie over 1.2 Å from the starting places that they best match: 1 Zr (up to 5.5 Å; 1 lifted by over 1.5 Å, and at most 4.8). Still whole: 1 of the 14 HCl. New bonds among the surface's own atoms: 2 Zr–O. Formed, and still on the surface: 2 H₂O (2 bonded to an atom of the surface) and 1 H₃O⁺.", "r²SCAN+rVV10": -1.09, "RPBE": -0.47, "rev-vdW-DF2": -0.95, "HSE06": -0.84}], "agreement": {"margin": 0.03, "all methods": {"on_each_member's_sign": {"agree": 6, "disagree": 0}, "on_each_pair's_order": {"agree": 14, "disagree": 0, "too_close_to_tell": 1}}, "RPBE against r²SCAN+rVV10": {"on_each_member's_sign": {"agree": 6, "disagree": 0}, "on_each_pair's_order": {"agree": 14, "disagree": 0, "too_close_to_tell": 1}, "mean_difference": 0.868, "mean_absolute_difference_as_percent_of_the_mean_size": 49.1, "mean_absolute_difference_in_changes_between_members_as_percent_of_their_mean_size": 31.3}, "rev-vdW-DF2 against r²SCAN+rVV10": {"on_each_member's_sign": {"agree": 6, "disagree": 0}, "on_each_pair's_order": {"agree": 14, "disagree": 0, "too_close_to_tell": 1}, "mean_difference": 0.23, "mean_absolute_difference_as_percent_of_the_mean_size": 13.0, "mean_absolute_difference_in_changes_between_members_as_percent_of_their_mean_size": 12.4}, "HSE06 against r²SCAN+rVV10": {"on_each_member's_sign": {"agree": 6, "disagree": 0}, "on_each_pair's_order": {"agree": 14, "disagree": 0, "too_close_to_tell": 1}, "mean_difference": 0.33, "mean_absolute_difference_as_percent_of_the_mean_size": 18.6, "mean_absolute_difference_in_changes_between_members_as_percent_of_their_mean_size": 12.2}}}, {"quantity": "the rise of the vacuum level over the slab's inside, in eV", "methods_and_checks": [{"for": ["0.8 per nm², or 1/3 for each (1×1) cell of the unreconstructed face", "1.5 per nm², or 2/3 for each (1×1) cell of the unreconstructed face"], "about": "r²SCAN+rVV10, on the lowest structures that a search on learned potentials and DFT's relaxations found. A mean or a change counts from the starting surface. RPBE, rev-vdW-DF2 and HSE06 are single points on the r²SCAN+rVV10 structures and lattice, and of those only rev-vdW-DF2 has dispersion. The cell keeps the untreated lattice, so a modified layer can be strained. Energies have no zero-point, thermal or spin–orbit terms, and none is a barrier. These values haven't been checked against measurements."}, {"for": ["3.0 per nm², or 4/3 for each (1×1) cell of the unreconstructed face", "5.3 per nm², or 7/3 for each (1×1) cell of the unreconstructed face", "6.8 per nm², or 3 for each (1×1) cell of the unreconstructed face", "10.5 per nm², or 14/3 for each (1×1) cell of the unreconstructed face"], "about": "r²SCAN+rVV10, on the lowest structures that a search on learned potentials and DFT's relaxations found. A mean or a change counts from the starting surface. RPBE, rev-vdW-DF2 and HSE06 are single points on the r²SCAN+rVV10 structures and lattice, and of those only rev-vdW-DF2 has dispersion. The cell keeps the untreated lattice, so a modified layer can be strained. Energies have no zero-point, thermal or spin–orbit terms, and none is a barrier. These values haven't been checked against measurements. A rebuilt layer's shift of levels depends on the structure that its search ended in, which all the methods share. In 76 such layers a second search moved it by a mean 22% (0.24 eV) in r²SCAN+rVV10, and by up to 2 eV, with a change of sign. It moved 78 plain overlayers' shifts by a mean 4%, and seven of those by 0.05 to 0.5 eV."}], "members": [{"member": "0.8 per nm², or 1/3 for each (1×1) cell of the unreconstructed face", "r²SCAN+rVV10": 0.11, "RPBE": 0.13, "rev-vdW-DF2": 0.1, "HSE06": 0.11}, {"member": "1.5 per nm², or 2/3 for each (1×1) cell of the unreconstructed face", "r²SCAN+rVV10": 0.17, "RPBE": 0.21, "rev-vdW-DF2": 0.15, "HSE06": 0.17}, {"member": "3.0 per nm², or 4/3 for each (1×1) cell of the unreconstructed face", "r²SCAN+rVV10": 0.36, "RPBE": 0.41, "rev-vdW-DF2": 0.32, "HSE06": 0.36}, {"member": "5.3 per nm², or 7/3 for each (1×1) cell of the unreconstructed face", "r²SCAN+rVV10": 0.99, "RPBE": 1.02, "rev-vdW-DF2": 0.89, "HSE06": 1.02}, {"member": "6.8 per nm², or 3 for each (1×1) cell of the unreconstructed face", "r²SCAN+rVV10": 1.62, "RPBE": 1.62, "rev-vdW-DF2": 1.46, "HSE06": 1.67}, {"member": "10.5 per nm², or 14/3 for each (1×1) cell of the unreconstructed face", "r²SCAN+rVV10": 2.1, "RPBE": 2.1, "rev-vdW-DF2": 1.92, "HSE06": 2.2}], "agreement": {"margin": 0.03, "all methods": {"on_each_member's_sign": {"agree": 6, "disagree": 0}, "on_each_pair's_order": {"agree": 15, "disagree": 0}}, "RPBE against r²SCAN+rVV10": {"on_each_member's_sign": {"agree": 6, "disagree": 0}, "on_each_pair's_order": {"agree": 15, "disagree": 0}, "mean_difference": 0.0233, "mean_absolute_difference_as_percent_of_the_mean_size": 2.6, "mean_absolute_difference_in_changes_between_members_as_percent_of_their_mean_size": 2.5}, "rev-vdW-DF2 against r²SCAN+rVV10": {"on_each_member's_sign": {"agree": 6, "disagree": 0}, "on_each_pair's_order": {"agree": 15, "disagree": 0}, "mean_difference": -0.085, "mean_absolute_difference_as_percent_of_the_mean_size": 9.5, "mean_absolute_difference_in_changes_between_members_as_percent_of_their_mean_size": 8.9}, "HSE06 against r²SCAN+rVV10": {"on_each_member's_sign": {"agree": 6, "disagree": 0}, "on_each_pair's_order": {"agree": 15, "disagree": 0}, "mean_difference": 0.03, "mean_absolute_difference_as_percent_of_the_mean_size": 3.4, "mean_absolute_difference_in_changes_between_members_as_percent_of_their_mean_size": 4.6}}}, {"quantity": "the energy to take off H₂O(g), in eV", "methods_and_checks": ["r²SCAN+rVV10. Each value is one local removal from the lowest structure that a search found, with ligands from within 5 Å. What stays behind was only relaxed, so a value is an upper bound, and can jump by several eV between members with the atom that was within reach and how well its hole heals. All the methods share those structures, so their agreement doesn't make such a jump a trend in etching. None has been checked against a measurement. RPBE, rev-vdW-DF2 and HSE06 are single points on the r²SCAN+rVV10 structures and lattice, and of those only rev-vdW-DF2 has dispersion. The cell keeps the untreated lattice, so a modified layer can be strained. Energies have no zero-point, thermal or spin–orbit terms, and none is a barrier."], "members": [{"member": "1.5 per nm², or 2/3 for each (1×1) cell of the unreconstructed face", "note": "Bonds cut: 3 Zr–O and 2 O–H. It had none of its 2 ligands, and took 2 from other atoms. With the rest in its lowest known form it would be 1.87 eV in r²SCAN+rVV10.", "r²SCAN+rVV10": 2.71, "RPBE": 1.67, "rev-vdW-DF2": 2.42, "HSE06": 2.31}, {"member": "3.0 per nm², or 4/3 for each (1×1) cell of the unreconstructed face", "note": "Bonds cut: 1 Zr–O. It had 2 of its 2 ligands already.", "r²SCAN+rVV10": 1.34, "RPBE": 0.73, "rev-vdW-DF2": 1.2, "HSE06": 1.05}, {"member": "5.3 per nm², or 7/3 for each (1×1) cell of the unreconstructed face", "note": "Bonds cut: 1 Zr–O. It had 2 of its 2 ligands already.", "r²SCAN+rVV10": 1.41, "RPBE": 0.82, "rev-vdW-DF2": 1.29, "HSE06": 1.19}, {"member": "6.8 per nm², or 3 for each (1×1) cell of the unreconstructed face", "note": "Bonds cut: 1 Zr–O. It had 2 of its 2 ligands already.", "r²SCAN+rVV10": 1.33, "RPBE": 0.7, "rev-vdW-DF2": 1.21, "HSE06": 1.09}, {"member": "10.5 per nm², or 14/3 for each (1×1) cell of the unreconstructed face", "note": "Bonds cut: 1 Zr–O, 1 O–H and 1 Cl–H. It had 2 of its 2 ligands, but by the net change it left 1 of those behind, and took 1 from other atoms.", "r²SCAN+rVV10": 0.85, "RPBE": 0.47, "rev-vdW-DF2": 0.78, "HSE06": 0.62}], "agreement": {"margin": 0.03, "all methods": {"on_each_member's_sign": {"agree": 5, "disagree": 0}, "on_each_pair's_order": {"agree": 9, "disagree": 0, "too_close_to_tell": 1}}, "RPBE against r²SCAN+rVV10": {"on_each_member's_sign": {"agree": 5, "disagree": 0}, "on_each_pair's_order": {"agree": 9, "disagree": 0, "too_close_to_tell": 1}, "mean_difference": -0.65, "mean_absolute_difference_as_percent_of_the_mean_size": 42.5, "mean_absolute_difference_in_changes_between_members_as_percent_of_their_mean_size": 35.8}, "rev-vdW-DF2 against r²SCAN+rVV10": {"on_each_member's_sign": {"agree": 5, "disagree": 0}, "on_each_pair's_order": {"agree": 9, "disagree": 0, "too_close_to_tell": 1}, "mean_difference": -0.148, "mean_absolute_difference_as_percent_of_the_mean_size": 9.7, "mean_absolute_difference_in_changes_between_members_as_percent_of_their_mean_size": 12.1}, "HSE06 against r²SCAN+rVV10": {"on_each_member's_sign": {"agree": 5, "disagree": 0}, "on_each_pair's_order": {"agree": 9, "disagree": 0, "too_close_to_tell": 1}, "mean_difference": -0.276, "mean_absolute_difference_as_percent_of_the_mean_size": 18.1, "mean_absolute_difference_in_changes_between_members_as_percent_of_their_mean_size": 11.1}}}, {"quantity": "the energy to take off ZrCl₄(g), in eV", "methods_and_checks": ["r²SCAN+rVV10. Each value is one local removal from the lowest structure that a search found, with ligands from within 5 Å. What stays behind was only relaxed, so a value is an upper bound, and can jump by several eV between members with the atom that was within reach and how well its hole heals. All the methods share those structures, so their agreement doesn't make such a jump a trend in etching. None has been checked against a measurement. RPBE, rev-vdW-DF2 and HSE06 are single points on the r²SCAN+rVV10 structures and lattice, and of those only rev-vdW-DF2 has dispersion. The cell keeps the untreated lattice, so a modified layer can be strained. Energies have no zero-point, thermal or spin–orbit terms, and none is a barrier."], "members": [{"member": "5.3 per nm², or 7/3 for each (1×1) cell of the unreconstructed face", "note": "Bonds cut: 7 Zr–O and 6 Zr–Cl. It had none of its 4 ligands, and took 4 from other atoms. With the rest in its lowest known form it would be 6.36 eV in r²SCAN+rVV10.", "r²SCAN+rVV10": 6.68, "RPBE": 2.89, "rev-vdW-DF2": 5.9, "HSE06": 5.21}, {"member": "6.8 per nm², or 3 for each (1×1) cell of the unreconstructed face", "note": "Bonds cut: 6 Zr–O and 3 Zr–Cl. It had 1 of its 4 ligands, and took 3 from other atoms.", "r²SCAN+rVV10": 5.18, "RPBE": 1.12, "rev-vdW-DF2": 4.45, "HSE06": 3.67}, {"member": "10.5 per nm², or 14/3 for each (1×1) cell of the unreconstructed face", "note": "Bonds cut: 2 Zr–Cl. It had 4 of its 4 ligands already.", "r²SCAN+rVV10": 1.55, "RPBE": -0.05, "rev-vdW-DF2": 1.29, "HSE06": 0.74}], "agreement": {"margin": 0.03, "all methods": {"on_each_member's_sign": {"agree": 2, "disagree": 1}, "on_each_pair's_order": {"agree": 3, "disagree": 0}}, "RPBE against r²SCAN+rVV10": {"on_each_member's_sign": {"agree": 2, "disagree": 1}, "on_each_pair's_order": {"agree": 3, "disagree": 0}, "mean_difference": -3.15, "mean_absolute_difference_as_percent_of_the_mean_size": 70.5, "mean_absolute_difference_in_changes_between_members_as_percent_of_their_mean_size": 48.0}, "rev-vdW-DF2 against r²SCAN+rVV10": {"on_each_member's_sign": {"agree": 3, "disagree": 0}, "on_each_pair's_order": {"agree": 3, "disagree": 0}, "mean_difference": -0.59, "mean_absolute_difference_as_percent_of_the_mean_size": 13.2, "mean_absolute_difference_in_changes_between_members_as_percent_of_their_mean_size": 10.1}, "HSE06 against r²SCAN+rVV10": {"on_each_member's_sign": {"agree": 3, "disagree": 0}, "on_each_pair's_order": {"agree": 3, "disagree": 0}, "mean_difference": -1.26, "mean_absolute_difference_as_percent_of_the_mean_size": 28.3, "mean_absolute_difference_in_changes_between_members_as_percent_of_their_mean_size": 13.6}}}]}